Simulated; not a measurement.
{"series": "Ordered monolayers: R = pentafluorophenyl; bare rutile TiO₂(110); 2.09 molecules per nm²", "what_changes": "the head", "about": "These values are gathered from the members' own records, and the series may have further members that aren't given here. A pair of members is compared in the methods that have both. The methods disagree on it if two put it in opposite orders, each by more than any stated margin, and it's otherwise too close to tell if one is within that margin. Signs are counted likewise. A percentage is null where the mean size is within the margin. Agreement between methods doesn't show that they're right.", "quantities": [{"quantity": "the energy of the equation, per molecule, in eV", "methods_and_checks": ["Plane-wave PAW DFT in VASP 6.6.1, at 0 K with no vibrations. rev-vdW-DF2 relaxed the structures, and r²SCAN+rVV10, optB88-vdW and BEEF-vdW are single points on those. These calculations missed our marks against measured monolayers, as their changes of work function are off by 69 to 87%, mostly too negative, and their energies are unchecked. A second, harder search of 55 random layers found a packing over 0.1 eV lower for 3 of them, by up to 0.3 eV (16%). It moved their changes of work function, which depend strongly on the packing, by about 0.14 eV (12%) on average, and by up to 1.6 eV."], "members": [{"member": "R–COOH → RCOO* + H*", "rev-vdW-DF2": -2.11, "r²SCAN+rVV10": -2.43, "optB88-vdW": -2.36, "BEEF-vdW": -1.64}, {"member": "R–SH → RS* + H*", "rev-vdW-DF2": -1.29, "r²SCAN+rVV10": -1.57, "optB88-vdW": -1.55}]}, {"quantity": "the change of work function, in eV", "methods_and_checks": ["Plane-wave PAW DFT in VASP 6.6.1, at 0 K with no vibrations. rev-vdW-DF2 relaxed the structures, and r²SCAN+rVV10, optB88-vdW and BEEF-vdW are single points on those. These calculations missed our marks against measured monolayers, as their changes of work function are off by 69 to 87%, mostly too negative, and their energies are unchecked. A second, harder search of 55 random layers found a packing over 0.1 eV lower for 3 of them, by up to 0.3 eV (16%). It moved their changes of work function, which depend strongly on the packing, by about 0.14 eV (12%) on average, and by up to 1.6 eV."], "members": [{"member": "R–COOH → RCOO* + H*", "rev-vdW-DF2": -0.57, "r²SCAN+rVV10": -0.6, "optB88-vdW": -0.55, "BEEF-vdW": -0.47}, {"member": "R–SH → RS* + H*", "rev-vdW-DF2": 0.01, "r²SCAN+rVV10": 0.05, "optB88-vdW": 0.01, "BEEF-vdW": 0.08}], "agreement": {"margin": 0.3, "all methods": {"on_each_member's_sign": {"agree": 1, "disagree": 0, "too_close_to_tell": 1}, "on_each_pair's_order": {"agree": 1, "disagree": 0}}, "r²SCAN+rVV10 against rev-vdW-DF2": {"on_each_member's_sign": {"agree": 1, "disagree": 0, "too_close_to_tell": 1}, "on_each_pair's_order": {"agree": 1, "disagree": 0}, "mean_difference": 0.005, "mean_absolute_difference_as_percent_of_the_mean_size": null, "mean_absolute_difference_in_changes_between_members_as_percent_of_their_mean_size": 12.1}, "optB88-vdW against rev-vdW-DF2": {"on_each_member's_sign": {"agree": 1, "disagree": 0, "too_close_to_tell": 1}, "on_each_pair's_order": {"agree": 1, "disagree": 0}, "mean_difference": 0.01, "mean_absolute_difference_as_percent_of_the_mean_size": null, "mean_absolute_difference_in_changes_between_members_as_percent_of_their_mean_size": 3.4}, "BEEF-vdW against rev-vdW-DF2": {"on_each_member's_sign": {"agree": 1, "disagree": 0, "too_close_to_tell": 1}, "on_each_pair's_order": {"agree": 1, "disagree": 0}, "mean_difference": 0.085, "mean_absolute_difference_as_percent_of_the_mean_size": null, "mean_absolute_difference_in_changes_between_members_as_percent_of_their_mean_size": 5.2}}}]}